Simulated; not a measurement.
{"series": "Pairs of Zn on a site of Sn with a defect on a site of O in rutile SnO2, at the charge +2", "what_changes": "the partner", "about": "These values are gathered from the members' own records, and the series may have further members that aren't given here. A pair of members is compared in the methods that have both. The methods disagree on it if two put it in opposite orders, each by more than any stated margin, and it's otherwise too close to tell if one is within that margin. Signs are counted likewise. A percentage is null where the mean size is within the margin. Agreement between methods doesn't show that they're right.", "quantities": [{"quantity": "the relaxation volume with the Fermi level tied to the conduction band's edge, in Å³", "methods_and_checks": ["Plane-wave PAW DFT, from supercells' stresses, with each method on its own lattice. Against measurements, and as a share of their mean size, HSE06 missed the volumes of 12 dopants in Si, Ge, GaAs and diamond by 20% on average, the pressure shifts of 16 levels in Si, Ge, GaAs and InP by 19%, and the traceless dipoles of 6 defects in Si and diamond by 26%, with every clear sign right. Most of those levels' shifts are largely the band's own. No other host was checked, and so no oxide or nitride."], "members": [{"member": "N on a site of O", "HSE06": 24.0, "DD-r²SCAN": 22.7, "r²SCAN": 22.7}, {"member": "a vacancy of O", "HSE06": 20.1, "DD-r²SCAN": 19.1, "r²SCAN": 19.0, "HSEsol": 18.9}], "agreement": {"margin": 0.7, "all methods": {"on_each_member's_sign": {"agree": 2, "disagree": 0}, "on_each_pair's_order": {"agree": 1, "disagree": 0}}, "DD-r²SCAN against HSE06": {"on_each_member's_sign": {"agree": 2, "disagree": 0}, "on_each_pair's_order": {"agree": 1, "disagree": 0}, "mean_difference": -1.15, "mean_absolute_difference_as_percent_of_the_mean_size": 5.2, "mean_absolute_difference_in_changes_between_members_as_percent_of_their_mean_size": 7.7}, "r²SCAN against HSE06": {"on_each_member's_sign": {"agree": 2, "disagree": 0}, "on_each_pair's_order": {"agree": 1, "disagree": 0}, "mean_difference": -1.2, "mean_absolute_difference_as_percent_of_the_mean_size": 5.4, "mean_absolute_difference_in_changes_between_members_as_percent_of_their_mean_size": 5.1}}}]}